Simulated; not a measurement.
{"material": "Pm-3m CoGa(110) on Pca2₁ HfO₂(110)", "family": "metals on semiconductors and insulators", "design": {"substrate": "HfO2 Pca2_1", "film": "CoGa", "fit": 1}, "method": "One abrupt interface between two stoichiometric slabs in vacuum, at 0 K, with the film strained to the substrate. Indices are on the axes of each space group's standard setting. Each crystal was relaxed beforehand in r²SCAN+rVV10 in VASP. The learned potential PET-MAD ranked its faces and endings, and with D3 chose the arrangement, and but for magnetic metals and some other magnets set the film's thinning and inner displacements and each slab's far face, which DFT holds as they are. r²SCAN+rVV10 in our DFT code (PAW, 480 eV, dipole correction) relaxed up to 6 Å on each side of the interface, and the same atoms of each slab alone, for up to three pairs of endings. The values are those of the pair with the highest work of separation less the cost of its two cuts, which is the potential's less what the bare slabs gain in DFT. Band edges are those of the unstrained bulk crystals in HSE06, plus any spin–orbit shift from r²SCAN in VASP, lined up by the atoms' potentials in each slab's middle, and followed to the interface along any field there.", "check_against_measurements": {"summary": "The barriers were compared with published measurements on 249 pairs, whatever face was measured and with a pair's two barriers related by its measured gap, and were 0.45 eV off for electrons and 0.53 for holes (root mean square), with the largest misses on wide gaps. Their differences between two substrates under one metal beat predicting none, though for electrons only narrowly without the gaps of over 5 eV, but those between two metals on one substrate didn't: they were 0.44 eV off against 0.38, though 70% of those measured at 0.2 eV or more had the right sign. The works were compared with those of 62 pairs, mostly from liquid drops on ceramics or glass and then raised by 28% (the median by which the solid metals' calculated surface energies exceed their liquids' measured surface tensions), and were 0.76 J/m² too high on average, most of all on nitrides, SiC and diamond, and their differences were worse than predicting none (1.04 against 0.54 J/m²). The dipole is unchecked. Where two metals' barriers were calculated to differ by 0.65 eV or more, the measured difference was typically a third of that, so a ranking of metals is the calculation's, and may not hold in real contacts. The 25 electron barriers that were calculated at 0.6 eV or less, with 1.5 eV or more for holes, were 0.5 eV too low on average. About a fifth of the library was added after this comparison: most of its magnets, ordered alloys and semimetals, every crystal of over 24 atoms, and those with Pr, Nd or a noble gas. Eleven electron barriers with those metals, seven of them Cr's, were then 0.77 eV off, or 0.43 without Cr on BN, which was 2.2 eV too low. Three more were stopped unfinished.", "properties": {"electron barrier": {"bar": "missed, with an error in a change of substrate of 0.63 eV, against a bar of 0.40 and 1.31 for predicting no change", "least_change_taken_as_resolved": "0.65 eV"}, "hole barrier": {"bar": "missed, with an error in a change of substrate of 0.80 eV, against a bar of 0.40 and 1.71 for predicting no change", "least_change_taken_as_resolved": "0.8 eV"}}, "failed": {"a barrier's change between two metals on one substrate": "an error of 0.44 eV, against a bar of 0.40 and 0.38 for predicting no change", "work of separation": "an error in a change of 1.04 J/m², against a bar of 0.45 and 0.54 for predicting no change"}}, "known_limit": "Against measurements of liquid metals on crystals with a gap, this method's works of separation did worse than predicting no change. They are those of ideal, clean faces, and can be many times the measured ones, above all on diamond, SiC and nitrides.", "warnings": ["CoGa is taken to have no magnetic order, and so has no spin here, whether or not r²SCAN would give it a moment.", "Nothing tests how far the two crystals would react in time, or whether this interface could be grown. Other faces, endings or oxygen contents can give very different values."], "substrate": {"formula": "HfO2", "space_group": "Pca2_1", "lattice_lengths_A": [5.223, 5.015, 5.037], "face": "(110)", "cells_in_the_ending": 1, "outer_planes_before_relaxing": "HfO₃, Hf at 0.4 Å, O at 0.9 Å, O at 1.3 Å", "on_the_relaxed_bare_face": "each element's outermost atom lies at a depth of 0.0 Å for O and 0.4 Å for Hf", "hse06_gap_eV": 6.04, "r2scan_rvv10_gap_without_spin_orbit_coupling_eV": 4.95, "spin_orbit_coupling_included": true, "bare_ionisation_energy_eV": 7.11, "bare_electron_affinity_eV": 1.07}, "film": {"formula": "CoGa", "space_group": "Pm-3m", "lattice_lengths_A": [2.836, 2.836, 2.836], "face": "(110)", "cells_in_the_ending": 1, "outer_planes_before_relaxing": "CoGa, CoGa at 2.0 Å", "on_the_relaxed_bare_face": "each element's outermost atom lies at a depth of 0.0 Å for Ga and 0.3 Å for Co", "note": "The lattice lengths are the unstrained crystal's, and the bare levels the strained film's.", "bare_work_function_eV": 4.98}, "fit": "3 cells of CoGa(110) on 1 of HfO₂(110), with [1-11] along [001], in 36.5 Å² and 96 atoms; the film is strained by +4.2% and +2.5% in the plane and −2.5% along its normal", "values": {"electron_barrier_eV": 2.58, "hole_barrier_eV": 3.46, "work_of_separation_J_per_m2": 1.81, "shortest_distance_across_A": 1.93, "interface_dipole_eV": 1.33}, "standard_errors": {}, "definitions": {"electron_barrier_eV": "The substrate's conduction edge less the Fermi level.", "hole_barrier_eV": "The Fermi level less the substrate's valence edge.", "work_of_separation_J_per_m2": "The energy to part the interface into two relaxed slabs, with the film still strained.", "shortest_distance_across_A": "The shortest distance between an atom of the substrate and one of the film.", "interface_dipole_eV": "How far joining raises the film's levels against the substrate's, from where a common vacuum level puts them."}, "search": ["the learned potential PET-MAD, with D3's dispersion, relaxed 32 placings of 2 pairs of endings, and has a work of separation of 1.91 J/m² for this one", "HfO₂ ends, before relaxing and in one cell of its face, in HfO₃, Hf at 0.4 Å, O at 0.9 Å, O at 1.3 Å", "CoGa ends, before relaxing and in one cell of its face, in CoGa, CoGa at 2.0 Å"], "other_endings": ["in the same DFT with HfO₂ ending in O, Hf₂O at 0.6 Å, O₂ at 0.9 Å, HfO₃ at 2.4 Å, which ranks 0.60 J/m² behind: electron barrier 2.08 eV, hole barrier 3.97 eV, dipole +1.77 eV and work of separation 1.34 J/m², with a bare ionisation energy of 7.17 eV for HfO₂ and Co–O nearest across (its joined cell's furthest atom, of O, moved 0.46 Å)"], "bonding": "shortest distance across 1.93 Å (Co–O, the film's atom first); contacts within 1.17 times their covalent radii and 0.7 Å of both atoms' shortest: Co–O 5.5 per nm² at 1.93–1.97 Å, Ga–O 2.7 per nm² at 2.16 Å, Co–Hf 2.7 per nm² at 2.57 Å, Ga–Hf 2.7 per nm² at 2.89 Å", "structure": {"cell_A": [[5.037, 0.0, 0.0], [0.0, 7.24, 0.0], [0.0, 0.0, 43.2]], "symbols": "O O O Hf Hf O O Hf Hf O O O O O O Hf Hf O O Hf Hf O O O O O O Hf Hf O O Hf Hf O O O O O O Hf Hf O O Hf Hf O O O O O O Hf Hf O O Hf Hf O O O Co Ga Co Ga Co Ga Co Ga Co Ga Co Ga Co Ga Co Ga Co Ga Co Ga Co Ga Co Ga Co Ga Co Ga Co Ga Co Ga Co Ga Co Ga", "substrate_atoms": 60, "positions_from_the_learned_potential_A": [[1.21, 3.31, 7.31], [3.4, 0.47, 7.34], [3.82, 3.24, 7.48], [0.03, 4.9, 7.75], [4.98, 1.58, 7.79], [0.85, 6.81, 7.83], [3.27, 5.32, 8.64], [2.53, 3.36, 9.06], [2.54, 7.16, 9.08], [1.27, 1.67, 9.41], [0.75, 4.51, 9.51], [3.82, 1.63, 9.52], [1.26, 6.79, 10.89], [3.22, 3.94, 10.93], [3.78, 6.7, 11.03], [0.02, 1.24, 11.2], [5.02, 5.04, 11.34], [0.7, 3.07, 11.79], [3.21, 1.58, 12.24], [2.52, 6.87, 12.74], [2.52, 3.38, 12.87], [1.26, 5.2, 13.02], [0.69, 0.69, 13.09], [3.78, 5.09, 13.13], [1.26, 3.04, 14.53], [3.21, 0.19, 14.57], [3.78, 2.92, 14.64], [0.0, 4.74, 14.79], [0.0, 1.25, 14.92], [0.69, 6.54, 15.42], [3.21, 5.05, 15.86], [2.52, 3.11, 16.36], [2.52, 6.85, 16.49], [1.26, 1.43, 16.64], [0.69, 4.16, 16.71], [3.78, 1.32, 16.75], [1.26, 6.51, 18.15], [3.21, 3.67, 18.19], [3.78, 6.39, 18.26], [0.0, 0.98, 18.41], [0.0, 4.72, 18.53], [0.7, 2.78, 19.03], [3.23, 1.28, 19.49], [2.52, 6.57, 19.96], [2.52, 3.1, 20.08], [1.25, 4.91, 20.27], [0.71, 0.4, 20.36], [3.77, 4.8, 20.39], [1.26, 2.76, 21.76], [3.24, 7.11, 21.82], [3.77, 2.64, 21.83], [5.02, 4.45, 22.09], [5.0, 0.96, 22.16], [0.69, 6.23, 22.72], [3.24, 4.75, 23.21], [2.47, 2.81, 23.5], [2.47, 6.62, 23.68], [1.26, 1.13, 23.75], [0.69, 3.78, 23.97], [3.72, 1.11, 23.99], [0.58, 0.16, 35.66], [4.78, 2.57, 35.89], [3.93, 1.37, 33.77], [1.42, 1.37, 33.81], [0.58, 0.16, 31.85], [4.78, 2.58, 31.86], [3.94, 1.39, 29.92], [1.42, 1.37, 29.91], [0.57, 0.16, 28.0], [4.77, 2.58, 27.87], [3.74, 1.42, 25.92], [1.25, 1.28, 25.9], [2.26, 2.57, 35.66], [1.42, 4.99, 35.89], [0.58, 3.78, 33.77], [3.1, 3.78, 33.81], [2.26, 2.57, 31.85], [1.42, 4.99, 31.86], [0.56, 3.76, 29.91], [3.09, 3.77, 29.91], [2.24, 2.57, 27.97], [1.39, 4.93, 27.98], [0.73, 3.75, 25.87], [3.19, 3.88, 26.06], [3.94, 4.99, 35.66], [3.1, 0.16, 35.89], [2.26, 6.19, 33.77], [4.77, 6.2, 33.81], [3.94, 4.99, 31.85], [3.1, 0.16, 31.86], [2.26, 6.19, 29.91], [4.78, 6.21, 29.93], [3.95, 4.99, 28.04], [3.13, 0.23, 27.98], [2.28, 6.21, 26.22], [4.8, 6.16, 25.99]], "relaxed_positions_A": [[1.21, 3.31, 7.31], [3.4, 0.47, 7.34], [3.82, 3.24, 7.48], [0.03, 4.9, 7.75], [4.98, 1.58, 7.79], [0.85, 6.81, 7.83], [3.27, 5.32, 8.64], [2.53, 3.36, 9.06], [2.54, 7.16, 9.08], [1.27, 1.67, 9.41], [0.75, 4.51, 9.51], [3.82, 1.63, 9.52], [1.26, 6.79, 10.89], [3.22, 3.94, 10.93], [3.78, 6.7, 11.03], [0.02, 1.24, 11.2], [5.02, 5.04, 11.34], [0.7, 3.07, 11.79], [3.21, 1.58, 12.24], [2.52, 6.87, 12.74], [2.52, 3.38, 12.87], [1.26, 5.2, 13.02], [0.69, 0.69, 13.09], [3.78, 5.09, 13.13], [1.26, 3.04, 14.53], [3.21, 0.19, 14.57], [3.78, 2.92, 14.64], [0.0, 4.74, 14.79], [0.0, 1.25, 14.92], [0.69, 6.54, 15.42], [3.21, 5.05, 15.86], [2.52, 3.11, 16.36], [2.52, 6.85, 16.49], [1.26, 1.43, 16.64], [0.69, 4.16, 16.71], [3.78, 1.32, 16.75], [1.26, 6.51, 18.15], [3.21, 3.67, 18.19], [3.78, 6.39, 18.26], [0.0, 0.98, 18.41], [0.0, 4.72, 18.53], [0.69, 2.78, 19.03], [3.2, 1.28, 19.46], [2.52, 6.57, 19.97], [2.52, 3.09, 20.08], [1.25, 4.91, 20.26], [0.69, 0.39, 20.35], [3.78, 4.8, 20.38], [1.25, 2.75, 21.74], [3.23, 7.11, 21.81], [3.76, 2.62, 21.82], [5.02, 4.44, 22.09], [5.0, 0.96, 22.17], [0.68, 6.23, 22.72], [3.22, 4.74, 23.18], [2.47, 2.8, 23.49], [2.46, 6.61, 23.69], [1.26, 1.13, 23.75], [0.68, 3.76, 23.94], [3.73, 1.1, 23.98], [0.57, 0.14, 35.69], [4.77, 2.56, 35.93], [3.93, 1.35, 33.81], [1.41, 1.35, 33.85], [0.57, 0.14, 31.88], [4.77, 2.56, 31.9], [3.93, 1.37, 29.94], [1.41, 1.35, 29.94], [0.56, 0.15, 28.02], [4.76, 2.55, 27.89], [3.74, 1.43, 25.92], [1.24, 1.25, 25.91], [2.25, 2.56, 35.69], [1.41, 4.97, 35.93], [0.57, 3.76, 33.81], [3.09, 3.76, 33.85], [2.25, 2.56, 31.88], [1.41, 4.97, 31.9], [0.56, 3.74, 29.93], [3.08, 3.75, 29.94], [2.23, 2.54, 27.98], [1.39, 4.92, 27.98], [0.66, 3.74, 25.87], [3.15, 3.87, 26.08], [3.93, 4.97, 35.69], [3.09, 0.14, 35.93], [2.25, 6.18, 33.81], [4.77, 6.18, 33.85], [3.93, 4.97, 31.88], [3.09, 0.14, 31.9], [2.26, 6.18, 29.92], [4.78, 6.19, 29.96], [3.96, 4.97, 28.06], [3.12, 0.2, 27.99], [2.28, 6.2, 26.22], [4.79, 6.13, 26.0]], "largest_force_eV_per_A": 0.043}, "run_times": ["structure search with the learned potential PET-MAD and D3 (96 atoms): 199 s on 16 vCPUs (AMD EPYC).", "r²SCAN+rVV10 potentials and edges of a bulk crystal in our DFT code (12 atoms): 10 s on 16 vCPUs (Intel Xeon).", "HSE06 band edges of a bulk crystal in our DFT code (12 atoms): 11 s on 16 vCPUs (AMD EPYC).", "r²SCAN+rVV10 relaxation of a slab in our DFT code, 5 runs (36 to 96 atoms): 46 to 418 s each on 16 vCPUs (AMD EPYC, Intel Xeon).", "r²SCAN+rVV10 single point of a slab in our DFT code, 5 runs (36 to 96 atoms): 45 to 328 s each on 16 vCPUs (Intel Xeon)."]}